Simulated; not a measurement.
{"formula": "NbMn3B2", "space_group": "P6/mmm", "property": "Bader charges", "method": {"name": "r²SCAN, with Bader's analysis of the density", "program": "our DFT code", "known_error": "In our tests on over 100 crystals, our DFT code's and VASP's mean charges of an element differed by 0.01 e in the median, and by about 0.3 e at most, in perchlorates, where our DFT code's match a calculation with all the electrons."}, "notes": ["A Bader charge is not an oxidation state: in a salt it's usually smaller, and in an alloy it also counts how the atoms share the space.", "Our own script averages the atoms' charges, and gives any maximum of the density on a bond between two like atoms of a non-metal or metalloid to those atoms.", "Electrons between the atoms, as in an electride, count as an atom's unless the density has a maximum there.", "The remaining notes are on the crystal's structure and ground state.", "r²SCAN can give a metal moments that are too large, or that the real one lacks, and can choose the wrong order."], "caution": "The crystal's structure or ground state is in some doubt; see the notes after the results.", "structure": {"cell": {"a": 4.918, "c": 3.078}, "sites": [["Nb", "1a", 0, 0, 0], ["Mn", "3g", 0.5, 0, 0.5], ["B", "2c", "1/3", "2/3", 0]], "relaxed_in": "r²SCAN", "starting_structure": "a guess, made by putting other elements into a known structure and scaling its cell"}, "values": {"mean_charges_e": {"Nb": 1.17, "Mn": 0.25, "B": -0.96}, "mean_basin_volumes_Å3": {"Nb": 14.3, "Mn": 10.4, "B": 9.5}}, "ground_state": {"method": "r²SCAN", "program": "our DFT code", "energy_above_hull_meV_per_atom": 217, "magnetic_order": "ferromagnetic", "kind_of_order_is_decided_in_this_method": false}, "notes_on_the_results": {"notes": ["The remaining notes are on the crystal's structure and ground state.", "The magnetic order is undecided, since the lowest states are too close to rank with confidence."]}, "run_times": {"this_property": ["Our DFT code, r²SCAN single point with Bader charges (6 atoms, 1,600 k-points, spin-polarised): 39 s on 4 vCPUs (AMD EPYC)."]}}